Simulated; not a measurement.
{"series": "Interstitials diffusing along the (131) twin boundary of TiSi2 (C54)", "what_changes": "the moving element", "about": "These values are gathered from the members' own records, and the series may have further members that aren't given here. A pair of members is compared in the methods that have both. The methods disagree on it if two put it in opposite orders, each by more than any stated margin, and it's otherwise too close to tell if one is within that margin. Signs are counted likewise. A percentage is null where the mean size is within the margin. Agreement between methods doesn't show that they're right.", "quantities": [{"quantity": "migration barrier in the easiest direction, in eV", "methods_and_checks": ["r²SCAN forms and saddles in the DFT code, from a learned potential's search, with the other methods as single points on those structures, scaled to their own lattices. They're at 0 K, with one defect in a small periodic cell. Each migration barrier counts from the lowest state in its own cell, so a boundary that binds the mover can have a higher one than the crystal and still carry more. A migration barrier leaves out the cost of forming the defect. Antisites weren't sought beside a guest, while one of the host's own defects stands for any small group that was found with that atom less or more. Too few measurements could be compared to pass or fail our migration barriers in conducting compounds. The mean error of r²SCAN was 1.56 eV for 3 loosely measured activation energies of guests in films of TiN (205% of their size, with all of ours too high). Such measurements disagree widely, and a film may have open gaps between its grains."], "members": [{"member": "H as an interstitial", "r²SCAN": 0.77, "PBEsol": 0.86, "RPBE": 0.72}, {"member": "B as an interstitial", "r²SCAN": 1.97, "PBEsol": 1.89, "RPBE": 1.81}, {"member": "C as an interstitial", "r²SCAN": 2.19, "PBEsol": 2.1, "RPBE": 1.97}, {"member": "N as an interstitial", "r²SCAN": 1.73, "PBEsol": 1.67, "RPBE": 1.56}, {"member": "O as an interstitial", "r²SCAN": 1.46, "PBEsol": 1.39, "RPBE": 1.31}, {"member": "F as an interstitial", "r²SCAN": 1.07, "PBEsol": 1.08, "RPBE": 0.93}, {"member": "the Si interstitial", "r²SCAN": 0.6, "PBEsol": 0.51, "RPBE": 0.55}, {"member": "the Ti interstitial", "note": "For the Ti interstitial, at the boundary: its route along [10-1] passes a form with an atom on another element's site, and such routes weren't sought systematically.", "r²SCAN": 1.77, "PBEsol": 1.62, "RPBE": 1.55}], "agreement": {"margin": 0.05, "all methods": {"on_each_member's_sign": {"agree": 8, "disagree": 0}, "on_each_pair's_order": {"agree": 27, "disagree": 0, "too_close_to_tell": 1}}, "PBEsol against r²SCAN": {"on_each_member's_sign": {"agree": 8, "disagree": 0}, "on_each_pair's_order": {"agree": 27, "disagree": 0, "too_close_to_tell": 1}, "mean_difference": -0.055, "mean_absolute_difference_as_percent_of_the_mean_size": 5.5, "mean_absolute_difference_in_changes_between_members_as_percent_of_their_mean_size": 11.7}, "RPBE against r²SCAN": {"on_each_member's_sign": {"agree": 8, "disagree": 0}, "on_each_pair's_order": {"agree": 27, "disagree": 0, "too_close_to_tell": 1}, "mean_difference": -0.145, "mean_absolute_difference_as_percent_of_the_mean_size": 10.0, "mean_absolute_difference_in_changes_between_members_as_percent_of_their_mean_size": 11.0}}}, {"quantity": "segregation energy of the lowest state, in eV (negative where it's bound)", "methods_and_checks": [{"for": ["H as an interstitial", "B as an interstitial", "C as an interstitial", "N as an interstitial", "O as an interstitial", "F as an interstitial", "the Si interstitial"], "about": "r²SCAN forms and saddles in the DFT code, from a learned potential's search, with the other methods as single points on those structures, scaled to their own lattices. They're at 0 K, with one defect in a small periodic cell. Each migration barrier counts from the lowest state in its own cell, so a boundary that binds the mover can have a higher one than the crystal and still carry more. A migration barrier leaves out the cost of forming the defect. Antisites weren't sought beside a guest, while one of the host's own defects stands for any small group that was found with that atom less or more. Too few measurements could be compared to pass or fail our migration barriers in conducting compounds. The mean error of r²SCAN was 1.56 eV for 3 loosely measured activation energies of guests in films of TiN (205% of their size, with all of ours too high). Such measurements disagree widely, and a film may have open gaps between its grains."}, {"for": ["the Ti interstitial"], "about": "r²SCAN forms and saddles in the DFT code, from a learned potential's search, with the other methods as single points on those structures, scaled to their own lattices. They're at 0 K, with one defect in a small periodic cell. Each migration barrier counts from the lowest state in its own cell, so a boundary that binds the mover can have a higher one than the crystal and still carry more. A migration barrier leaves out the cost of forming the defect. Antisites weren't sought beside a guest, while one of the host's own defects stands for any small group that was found with that atom less or more. Too few measurements could be compared to pass or fail our migration barriers in conducting compounds. The mean error of r²SCAN was 1.56 eV for 3 loosely measured activation energies of guests in films of TiN (205% of their size, with all of ours too high). Such measurements disagree widely, and a film may have open gaps between its grains. The perfect crystal's energy, from which a segregation energy counts, is corrected to a cell of 384 sites, by r²SCAN's change there, in every method. "}], "members": [{"member": "H as an interstitial", "r²SCAN": -0.27, "PBEsol": -0.33, "RPBE": -0.28}, {"member": "B as an interstitial", "r²SCAN": -0.32, "PBEsol": -0.3, "RPBE": -0.31}, {"member": "C as an interstitial", "r²SCAN": -1.29, "PBEsol": -1.22, "RPBE": -1.26}, {"member": "N as an interstitial", "r²SCAN": -1.0, "PBEsol": -1.1, "RPBE": -0.97}, {"member": "O as an interstitial", "r²SCAN": -1.13, "PBEsol": -1.18, "RPBE": -1.07}, {"member": "F as an interstitial", "note": "For F as an interstitial, in the perfect crystal: its lowest form also has Si of the clean cell over 0.7 Å from any site, as when the guest pushes an atom aside or takes its place.", "r²SCAN": -1.01, "PBEsol": -1.04, "RPBE": -0.97}, {"member": "the Si interstitial", "r²SCAN": -0.17, "PBEsol": -0.25, "RPBE": -0.25}, {"member": "the Ti interstitial", "note": "For the Ti interstitial, at the boundary: its route along [10-1] passes a form with an atom on another element's site, and such routes weren't sought systematically. For the Ti interstitial, in the perfect crystal: its route in any direction passes a form with an atom on another element's site, and such routes weren't sought systematically.", "r²SCAN": -0.96, "PBEsol": -0.95, "RPBE": -0.89}], "agreement": {"margin": 0.05, "all methods": {"on_each_member's_sign": {"agree": 8, "disagree": 0}, "on_each_pair's_order": {"agree": 21, "disagree": 0, "too_close_to_tell": 7}}, "PBEsol against r²SCAN": {"on_each_member's_sign": {"agree": 8, "disagree": 0}, "on_each_pair's_order": {"agree": 22, "disagree": 0, "too_close_to_tell": 6}, "mean_difference": -0.0275, "mean_absolute_difference_as_percent_of_the_mean_size": 6.8, "mean_absolute_difference_in_changes_between_members_as_percent_of_their_mean_size": 13.5}, "RPBE against r²SCAN": {"on_each_member's_sign": {"agree": 8, "disagree": 0}, "on_each_pair's_order": {"agree": 23, "disagree": 0, "too_close_to_tell": 5}, "mean_difference": 0.0187, "mean_absolute_difference_as_percent_of_the_mean_size": 5.4, "mean_absolute_difference_in_changes_between_members_as_percent_of_their_mean_size": 10.5}}}, {"quantity": "migration barrier in the easiest direction less the perfect crystal's, in eV", "methods_and_checks": ["r²SCAN forms and saddles in the DFT code, from a learned potential's search, with the other methods as single points on those structures, scaled to their own lattices. They're at 0 K, with one defect in a small periodic cell. Each migration barrier counts from the lowest state in its own cell, so a boundary that binds the mover can have a higher one than the crystal and still carry more. A migration barrier leaves out the cost of forming the defect. Antisites weren't sought beside a guest, while one of the host's own defects stands for any small group that was found with that atom less or more. Too few measurements could be compared to pass or fail our migration barriers in conducting compounds. The mean error of r²SCAN was 1.56 eV for 3 loosely measured activation energies of guests in films of TiN (205% of their size, with all of ours too high). Such measurements disagree widely, and a film may have open gaps between its grains."], "members": [{"member": "H as an interstitial", "r²SCAN": 0.38, "PBEsol": 0.42, "RPBE": 0.34}, {"member": "B as an interstitial", "r²SCAN": 0.27, "PBEsol": 0.14, "RPBE": 0.21}, {"member": "C as an interstitial", "r²SCAN": 1.22, "PBEsol": 1.16, "RPBE": 1.13}, {"member": "N as an interstitial", "r²SCAN": 0.8, "PBEsol": 0.86, "RPBE": 0.74}, {"member": "O as an interstitial", "r²SCAN": 1.0, "PBEsol": 1.04, "RPBE": 0.96}, {"member": "F as an interstitial", "note": "For F as an interstitial, in the perfect crystal: its lowest form also has Si of the clean cell over 0.7 Å from any site, as when the guest pushes an atom aside or takes its place.", "r²SCAN": 0.73, "PBEsol": 0.8, "RPBE": 0.67}, {"member": "the Si interstitial", "r²SCAN": 0.54, "PBEsol": 0.41, "RPBE": 0.47}, {"member": "the Ti interstitial", "note": "For the Ti interstitial, at the boundary: its route along [10-1] passes a form with an atom on another element's site, and such routes weren't sought systematically. For the Ti interstitial, in the perfect crystal: its route in any direction passes a form with an atom on another element's site, and such routes weren't sought systematically.", "r²SCAN": 0.69, "PBEsol": 0.53, "RPBE": 0.6}], "agreement": {"margin": 0.05, "all methods": {"on_each_member's_sign": {"agree": 8, "disagree": 0}, "on_each_pair's_order": {"agree": 26, "disagree": 0, "too_close_to_tell": 2}}, "PBEsol against r²SCAN": {"on_each_member's_sign": {"agree": 8, "disagree": 0}, "on_each_pair's_order": {"agree": 26, "disagree": 0, "too_close_to_tell": 2}, "mean_difference": -0.0338, "mean_absolute_difference_as_percent_of_the_mean_size": 12.3, "mean_absolute_difference_in_changes_between_members_as_percent_of_their_mean_size": 30.0}, "RPBE against r²SCAN": {"on_each_member's_sign": {"agree": 8, "disagree": 0}, "on_each_pair's_order": {"agree": 27, "disagree": 0, "too_close_to_tell": 1}, "mean_difference": -0.0638, "mean_absolute_difference_as_percent_of_the_mean_size": 9.1, "mean_absolute_difference_in_changes_between_members_as_percent_of_their_mean_size": 6.0}}}, {"quantity": "activation energy of that mover's dilute flux in the easiest direction less the perfect crystal's, in eV (with the segregation energy counted)", "methods_and_checks": [{"for": ["H as an interstitial", "B as an interstitial", "C as an interstitial", "N as an interstitial", "O as an interstitial", "F as an interstitial", "the Si interstitial"], "about": "r²SCAN forms and saddles in the DFT code, from a learned potential's search, with the other methods as single points on those structures, scaled to their own lattices. They're at 0 K, with one defect in a small periodic cell. Each migration barrier counts from the lowest state in its own cell, so a boundary that binds the mover can have a higher one than the crystal and still carry more. A migration barrier leaves out the cost of forming the defect. Antisites weren't sought beside a guest, while one of the host's own defects stands for any small group that was found with that atom less or more. Too few measurements could be compared to pass or fail our migration barriers in conducting compounds. The mean error of r²SCAN was 1.56 eV for 3 loosely measured activation energies of guests in films of TiN (205% of their size, with all of ours too high). Such measurements disagree widely, and a film may have open gaps between its grains."}, {"for": ["the Ti interstitial"], "about": "r²SCAN forms and saddles in the DFT code, from a learned potential's search, with the other methods as single points on those structures, scaled to their own lattices. They're at 0 K, with one defect in a small periodic cell. Each migration barrier counts from the lowest state in its own cell, so a boundary that binds the mover can have a higher one than the crystal and still carry more. A migration barrier leaves out the cost of forming the defect. Antisites weren't sought beside a guest, while one of the host's own defects stands for any small group that was found with that atom less or more. Too few measurements could be compared to pass or fail our migration barriers in conducting compounds. The mean error of r²SCAN was 1.56 eV for 3 loosely measured activation energies of guests in films of TiN (205% of their size, with all of ours too high). Such measurements disagree widely, and a film may have open gaps between its grains. The perfect crystal's energy, from which a segregation energy counts, is corrected to a cell of 384 sites, by r²SCAN's change there, in every method. "}], "members": [{"member": "H as an interstitial", "r²SCAN": 0.1, "PBEsol": 0.09, "RPBE": 0.07}, {"member": "B as an interstitial", "r²SCAN": -0.05, "PBEsol": -0.16, "RPBE": -0.1}, {"member": "C as an interstitial", "r²SCAN": -0.07, "PBEsol": -0.06, "RPBE": -0.13}, {"member": "N as an interstitial", "r²SCAN": -0.21, "PBEsol": -0.24, "RPBE": -0.23}, {"member": "O as an interstitial", "r²SCAN": -0.13, "PBEsol": -0.14, "RPBE": -0.11}, {"member": "F as an interstitial", "note": "For F as an interstitial, in the perfect crystal: its lowest form also has Si of the clean cell over 0.7 Å from any site, as when the guest pushes an atom aside or takes its place.", "r²SCAN": -0.28, "PBEsol": -0.25, "RPBE": -0.3}, {"member": "the Si interstitial", "r²SCAN": 0.37, "PBEsol": 0.17, "RPBE": 0.22}, {"member": "the Ti interstitial", "note": "For the Ti interstitial, at the boundary: its route along [10-1] passes a form with an atom on another element's site, and such routes weren't sought systematically. For the Ti interstitial, in the perfect crystal: its route in any direction passes a form with an atom on another element's site, and such routes weren't sought systematically.", "r²SCAN": -0.27, "PBEsol": -0.41, "RPBE": -0.29}], "agreement": {"margin": 0.05, "all methods": {"on_each_member's_sign": {"agree": 7, "disagree": 0, "too_close_to_tell": 1}, "on_each_pair's_order": {"agree": 23, "disagree": 0, "too_close_to_tell": 5}}, "PBEsol against r²SCAN": {"on_each_member's_sign": {"agree": 7, "disagree": 0, "too_close_to_tell": 1}, "on_each_pair's_order": {"agree": 24, "disagree": 0, "too_close_to_tell": 4}, "mean_difference": -0.0575, "mean_absolute_difference_as_percent_of_the_mean_size": 36.5, "mean_absolute_difference_in_changes_between_members_as_percent_of_their_mean_size": 38.6}, "RPBE against r²SCAN": {"on_each_member's_sign": {"agree": 7, "disagree": 0, "too_close_to_tell": 1}, "on_each_pair's_order": {"agree": 24, "disagree": 0, "too_close_to_tell": 4}, "mean_difference": -0.0412, "mean_absolute_difference_as_percent_of_the_mean_size": 25.0, "mean_absolute_difference_in_changes_between_members_as_percent_of_their_mean_size": 21.5}}}]}